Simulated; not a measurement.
{"formula": "CsCr3Se3", "space_group": "P6_3/m", "property": "magnetic ground state among collinear orders", "method": {"name": "r²SCAN", "program": "dft", "known_error": "On insulators without a U in our tests, it told rightly whether a magnet has a net moment or is an antiferromagnet in 124 of 135, missed measured ordered moments by 0.4 μB on average, and gave an order to 9 of 22 that really have none. Its competing phases and elements may have used any of our builds. Put on one zero, their energies agreed within 0.13 meV per atom in nine of ten, but about one magnetic run in fifty ended in another state."}, "notes": ["The moments are spins alone, and a site's is that within a sphere whose radius is about 0.4 of its atom's shortest bond."], "caution": "Some of these results are doubtful; see the notes after them.", "structure": {"cell": {"a": 9.642, "c": 4.542}, "sites": [["Cs", "2c", "1/3", "2/3", 0.25], ["Cr", "6h", 0.0294, 0.1935, 0.25], ["Se", "6h", 0.3251, 0.2749, 0.25]], "relaxed_in": "r²SCAN", "starting_structure": "a guess, made by putting other elements into another crystal's structure, and relaxing or resizing it with learned potentials"}, "values": {"magnetic_order": "antiferromagnetic", "kind_of_order_is_decided_in_this_method": true, "net_moment_μB_per_formula_unit": 0.0, "site_moments_μB": {"Cr": [3.25, -3.25]}, "list_of_orders": [{"order": "the ground state's order (spins opposed in all of the Cr–Cr pairs at 2.85 Å and all at 6.71 Å)", "energy_meV_per_magnetic_atom": -325}, {"order": "spins opposed in all of the Cr–Cr pairs at 2.85 Å and 1/3 at 6.71 Å", "energy_meV_per_magnetic_atom": -325}, {"order": "spins opposed in 2/3 of the Cr–Cr pairs at 2.85 Å and none at 6.71 Å", "energy_meV_per_magnetic_atom": -311}, {"order": "spins opposed in 1/3 of the Cr–Cr pairs at 2.85 Å and all at 6.71 Å", "energy_meV_per_magnetic_atom": -144}, {"order": "parallel spins", "energy_meV_per_magnetic_atom": 0}]}, "ground_state": {"method": "r²SCAN", "program": "dft", "energy_above_hull_meV_per_atom": 0}, "notes_on_the_results": {"notes": ["By their coarse meshes of k-points, the list's energies can be several meV off.", "Spins are opposed in all of the Cr–Cr pairs at 2.86 Å and in none at 3.02 Å. The spins form alternating (001) layers, 2.3 Å apart.", "This is the lowest state found from 33 collinear starts. The list's distances and energies, per Cr, are from rougher runs with fewer k-points, on one structure close to the final one. With the two compared states relaxed and with the full k-points, this state lies 291 meV per Cr below parallel spins. The list leaves out further states, from −93 up. In the list, the states at −311, −144 and 0 are metals.", "Parallel spins stay a metal, where this order has a gap. They may have missed a filling of the orbitals that would give them one too, so the difference between the two may not be a coupling of the spins.", "Parallel spins gain 142 meV per Cr over the state without moments, to which they first led, when they are relaxed from the opposed order's symmetrised structure and larger moments. That shifts atoms by up to 0.40 Å, and the gain includes any tilts or other moves that come with it. The comparison of the orders is with that state.", "Without a U, the gap in r²SCAN of a compound with moments on an open d shell can be several times too narrow."]}}